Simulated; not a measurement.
{"material": "I4/mcm TlInSe₂(211) on Fm-3m MgO(100)", "family": "junctions of semiconductors and insulators", "design": {"substrate": "MgO", "film": "TlInSe2", "fit": 1}, "method": "One abrupt interface between two stoichiometric slabs in vacuum, at 0 K, with the film strained to the substrate. Indices are on the axes of each space group's standard setting. Each crystal was relaxed beforehand in r²SCAN+rVV10 in VASP. The learned potential PET-MAD ranked its faces and endings, and with D3 chose the arrangement, and but for magnetic metals and some other magnets set the film's thinning and inner displacements and each slab's far face, which DFT holds as they are. r²SCAN+rVV10 in our DFT code (PAW, 480 eV, dipole correction) relaxed up to 6 Å on each side of the interface, and the same atoms of each slab alone, for up to three pairs of endings. The values are those of the pair with the highest work of separation less the cost of its two cuts, which is the potential's less what the bare slabs gain in DFT. Band edges are those of the unstrained bulk crystals in HSE06, plus any spin–orbit shift, lined up by the atoms' potentials in each slab's middle, and followed to the interface along any field there. The spin–orbit shifts of TlInSe₂ are HSE06's own, on that build. They're how far the whole zone's edges move, against the mean potential, when the coupling is turned on.", "check_against_measurements": {"summary": "The valence offsets were compared with published measurements on 103 pairs, whatever face was measured, and the conduction offsets on 40, many of them derived from measured gaps. They were 0.91 and 0.93 eV off (root mean square). Half of the valence offsets were within 0.38 eV, but 19 missed by over 1 eV, and the worst by 3.9 eV. Sorted afterwards, those with a face that is said to be made neutral by a partly filled plane, or with a warning of a field, did no better than predicting no change, and those with a gap of over 6 eV were about 1.2 eV off. The work and the dipole are unchecked. About a fifth of the library was added after this comparison: most of its magnets, ordered alloys and semimetals, every crystal of over 24 atoms, and those with Pr, Nd or a noble gas.", "properties": {"valence offset": {"bar": "missed, with a mean error in a change of 0.92 eV, against a bar of 0.35 and 1.76 for predicting no change", "least_change_taken_as_resolved": "0.95 eV"}, "conduction offset": {"bar": "missed, with a mean error in a change of 0.70 eV, against a bar of 0.35 and 1.42 for predicting no change", "least_change_taken_as_resolved": "0.95 eV"}}}, "known_limit": "Our DFT code often warns that a k-mesh, which is shifted off Γ, lacks the crystal's symmetry. For 107 bulk crystals with that warning, the HSE06 gaps were within 0.1 eV of VASP's. Its effect on the slabs is untested.", "warnings": ["Nothing tests how far the two crystals would react in time, or whether this interface could be grown. Other faces, endings or oxygen contents can give very different values."], "caution": "Some of these results are doubtful; see the notes after them.", "substrate": {"formula": "MgO", "space_group": "Fm-3m", "lattice_lengths_A": [4.185, 4.185, 4.185], "face": "(100)", "cells_in_the_ending": 1, "outer_planes_before_relaxing": "MgO, MgO at 2.1 Å", "on_the_relaxed_bare_face": "each element's outermost atom lies at a depth of 0.0 Å for O and 0.0 Å for Mg", "hse06_gap_eV": 6.69, "r2scan_rvv10_gap_without_spin_orbit_coupling_eV": 5.78, "spin_orbit_coupling_included": false, "bare_ionisation_energy_eV": 6.3, "bare_electron_affinity_eV": -0.39}, "film": {"formula": "TlInSe2", "space_group": "I4/mcm", "lattice_lengths_A": [8.07, 8.07, 6.866], "face": "(211)", "cells_in_the_ending": 1, "outer_planes_before_relaxing": "TlInSe, Se₂ at 0.8 Å, TlInSe at 1.5 Å", "on_the_relaxed_bare_face": "each element's outermost atom lies at a depth of 0.0 Å for Tl, 0.2 Å for Se and 0.7 Å for In", "note": "The lattice lengths are the unstrained crystal's, and the bare levels the strained film's.", "hse06_gap_eV": 0.9, "r2scan_rvv10_gap_without_spin_orbit_coupling_eV": 0.93, "spin_orbit_coupling_included": true, "bare_ionisation_energy_eV": 5.13, "bare_electron_affinity_eV": 4.23}, "fit": "1 cell of TlInSe₂(211) on 8 of MgO(100), with [1-1-1] along [01-3], in 70.0 Å² and 200 atoms; the film is strained by +0.7% and −0.7% in the plane and +0.2% along its normal", "values": {"valence_offset_eV": 2.26, "conduction_offset_eV": -3.54, "work_of_separation_J_per_m2": 0.51, "shortest_distance_across_A": 2.22, "interface_dipole_eV": 1.08, "alignment": "straddling (type I), with the lower conduction edge in TlInSe₂ and the higher valence edge in TlInSe₂"}, "standard_errors": {}, "definitions": {"valence_offset_eV": "The film's valence edge less the substrate's.", "conduction_offset_eV": "The film's conduction edge less the substrate's.", "work_of_separation_J_per_m2": "The energy to part the interface into two relaxed slabs, with the film still strained.", "shortest_distance_across_A": "The shortest distance between an atom of the substrate and one of the film.", "interface_dipole_eV": "How far joining raises the film's levels against the substrate's, from where a common vacuum level puts them."}, "search": ["the learned potential PET-MAD, with D3's dispersion, relaxed 32 placings, and has a work of separation of 0.61 J/m² for this one", "MgO ends, before relaxing and in one cell of its face, in MgO, MgO at 2.1 Å", "TlInSe₂ ends, before relaxing and in one cell of its face, in TlInSe, Se₂ at 0.8 Å, TlInSe at 1.5 Å"], "other_endings": [], "bonding": "shortest distance across 2.22 Å (In–O, the film's atom first); contacts within 1.17 times their covalent radii and 0.7 Å of both atoms' shortest: In–O 1.4 per nm² at 2.22 Å, Se–Mg 1.4 per nm² at 2.82 Å, Tl–Mg 1.4 per nm² at 3.16 Å", "structure": {"cell_A": [[2.959, 5.918, 0.0], [-8.877, 5.918, 0.0], [0.0, 0.0, 53.76]], "symbols": "Mg O Mg O Mg O Mg O Mg O Mg O Mg O Mg O Mg O Mg O Mg O Mg O Mg O Mg O Mg O Mg O Mg O Mg O Mg O Mg O Mg O Mg O Mg O Mg O Mg O Mg O Mg O Mg O Mg O Mg O Mg O Mg O Mg O Mg O Mg O Mg O Mg O Mg O Mg O Mg O Mg O Mg O Mg O Mg O Mg O Mg O Mg O Mg O Mg O Mg O Mg O Mg O Mg O Mg O Mg O Mg O Mg O Mg O Mg O Mg O Mg O Mg O Mg O Mg O Mg O Mg O Mg O Mg O Mg O Mg O Mg O Mg O Tl In Se Se Se Se Tl In Tl In Se Se Se Se Tl In Tl In Se Se Se Se Tl In Tl In Se Se Se Se Tl In Tl In Se Se Se Se Tl In Tl In Se Se Se Se Tl In Tl In Se Se Se Se Tl In", "substrate_atoms": 144, "positions_from_the_learned_potential_A": [[-5.92, 5.92, 6.97], [-4.44, 7.4, 6.95], [-4.44, 7.4, 9.06], [-5.92, 5.92, 9.07], [-2.96, 8.88, 11.15], [-4.44, 7.4, 11.17], [-4.44, 7.4, 13.25], [-5.92, 8.88, 13.25], [-5.92, 5.92, 15.34], [-4.44, 7.4, 15.34], [-4.44, 7.4, 17.44], [-2.96, 5.92, 17.44], [-5.92, 5.92, 19.53], [-4.43, 7.39, 19.51], [-4.44, 7.4, 21.61], [-5.91, 5.93, 21.57], [-5.92, 5.9, 23.66], [-4.44, 7.41, 23.7], [-5.92, 8.88, 6.97], [-4.44, 10.36, 6.95], [-4.44, 10.36, 9.06], [-5.92, 8.88, 9.07], [-5.92, 5.92, 11.15], [-4.44, 10.36, 11.17], [-4.44, 10.36, 13.25], [-5.92, 11.84, 13.25], [-5.92, 8.88, 15.34], [-4.44, 10.36, 15.34], [-4.44, 10.36, 17.44], [-2.96, 8.88, 17.44], [-5.92, 8.88, 19.54], [-4.44, 10.36, 19.5], [-4.44, 10.36, 21.61], [-5.92, 8.88, 21.6], [-5.9, 8.89, 23.71], [-4.42, 10.35, 23.66], [-2.96, 2.96, 6.97], [-1.48, 4.44, 6.95], [-1.48, 4.44, 9.06], [-2.96, 2.96, 9.07], [-0.0, 5.92, 11.15], [-1.48, 4.44, 11.17], [-1.48, 4.44, 13.25], [-2.96, 5.92, 13.25], [-2.96, 2.96, 15.34], [-1.48, 4.44, 15.34], [-1.48, 4.44, 17.44], [-0.0, 2.96, 17.44], [-2.95, 2.96, 19.54], [-1.48, 4.44, 19.52], [-1.47, 4.43, 21.64], [-2.94, 2.97, 21.62], [-3.02, 2.94, 23.75], [-1.51, 4.43, 23.97], [-2.96, 5.92, 6.97], [-1.48, 7.4, 6.95], [-1.48, 7.4, 9.06], [-2.96, 5.92, 9.07], [-2.96, 2.96, 11.15], [-1.48, 7.4, 11.17], [-1.48, 7.4, 13.25], [-2.96, 8.88, 13.25], [-2.96, 5.92, 15.34], [-1.48, 7.4, 15.34], [-1.48, 7.4, 17.44], [-0.0, 5.92, 17.44], [-2.95, 5.92, 19.54], [-1.47, 7.39, 19.52], [-1.48, 7.39, 21.64], [-2.94, 5.9, 21.61], [-3.01, 5.94, 23.71], [-1.51, 7.4, 23.7], [-2.96, 8.88, 6.97], [-4.44, 4.44, 6.95], [-4.44, 4.44, 9.06], [-2.96, 8.88, 9.07], [-2.96, 5.92, 11.15], [-4.44, 4.44, 11.17], [-4.44, 4.44, 13.25], [-5.92, 5.92, 13.25], [-2.96, 8.88, 15.34], [-4.44, 4.44, 15.34], [-4.44, 4.44, 17.44], [-2.96, 2.96, 17.44], [-2.96, 8.87, 19.53], [-4.43, 4.44, 19.51], [-4.44, 4.43, 21.6], [-2.96, 8.87, 21.58], [-2.96, 8.9, 23.7], [-4.45, 4.45, 23.62], [2.96, 5.92, 6.97], [-7.4, 7.4, 6.95], [-7.4, 7.4, 9.06], [2.96, 5.92, 9.07], [-5.92, 8.88, 11.15], [-7.4, 7.4, 11.17], [-7.4, 7.4, 13.25], [0.0, 2.96, 13.25], [0.0, 0.0, 15.34], [-7.4, 7.4, 15.34], [-7.4, 7.4, 17.44], [-5.92, 5.92, 17.44], [2.95, 5.92, 19.54], [-7.4, 7.4, 19.51], [-7.4, 7.4, 21.63], [-0.0, 0.0, 21.6], [-5.9, 11.82, 23.74], [-7.36, 7.37, 23.7], [-0.0, 2.96, 6.97], [1.48, 4.44, 6.95], [1.48, 4.44, 9.06], [-0.0, 2.96, 9.07], [2.96, 5.92, 11.15], [1.48, 4.44, 11.17], [1.48, 4.44, 13.25], [0.0, 5.92, 13.25], [0.0, 2.96, 15.34], [1.48, 4.44, 15.34], [1.48, 4.44, 17.44], [-5.92, 8.88, 17.44], [0.0, 2.96, 19.55], [1.48, 4.44, 19.52], [1.48, 4.44, 21.66], [-0.0, 2.98, 21.64], [0.06, 2.9, 23.84], [1.5, 4.43, 23.73], [-0.0, 5.92, 6.97], [-1.48, 1.48, 6.95], [-1.48, 1.48, 9.06], [-0.0, 5.92, 9.07], [-0.0, 2.96, 11.15], [-1.48, 1.48, 11.17], [-1.48, 1.48, 13.25], [-2.96, 2.96, 13.25], [0.0, 5.92, 15.34], [-1.48, 1.48, 15.34], [-1.48, 1.48, 17.44], [2.96, 5.92, 17.44], [0.0, 5.92, 19.55], [-1.48, 1.48, 19.52], [-1.47, 1.48, 21.66], [-0.01, 5.9, 21.65], [0.06, 5.97, 23.84], [-1.45, 1.5, 23.69], [-5.15, 7.45, 46.81], [-0.62, 3.97, 46.03], [-2.3, 2.1, 46.59], [-3.36, 9.95, 46.15], [1.84, 4.01, 46.27], [-2.3, 5.88, 45.51], [-8.31, 6.43, 45.4], [-3.86, 3.77, 45.36], [0.59, 6.48, 43.7], [-3.84, 9.25, 43.66], [-5.35, 7.13, 43.46], [-0.44, 3.14, 43.01], [-4.34, 3.11, 42.84], [-5.36, 10.94, 42.37], [-2.42, 5.85, 42.14], [-6.87, 8.81, 42.14], [-5.44, 5.38, 40.54], [-1.0, 2.43, 40.55], [0.44, 6.23, 40.3], [-3.52, 8.11, 39.81], [-7.42, 8.12, 39.67], [-2.5, 4.08, 39.18], [-5.49, 10.84, 38.94], [-1.06, 7.88, 38.94], [0.37, 4.46, 37.34], [-4.07, 7.42, 37.34], [-5.59, 5.3, 37.1], [-0.67, 1.27, 36.61], [-1.61, 7.19, 36.47], [-5.57, 9.07, 35.98], [-2.64, 3.99, 35.74], [-7.09, 6.96, 35.74], [-2.7, 9.45, 34.14], [1.74, 6.49, 34.14], [0.22, 4.37, 33.9], [-3.74, 6.26, 33.41], [-7.64, 6.26, 33.27], [-2.72, 2.23, 32.78], [-5.71, 8.99, 32.54], [-1.28, 6.03, 32.53], [0.1, 2.58, 31.06], [-4.27, 5.55, 30.94], [-2.79, 9.3, 30.67], [1.97, 5.28, 30.16], [-1.82, 5.4, 30.05], [-5.9, 7.18, 29.66], [-2.75, 2.35, 29.3], [-7.39, 5.0, 29.44], [-2.82, 7.69, 27.83], [1.55, 4.6, 27.66], [0.1, 2.55, 26.92], [-3.97, 4.35, 26.87], [-4.85, 10.29, 26.91], [0.04, 6.44, 26.56], [-5.91, 6.92, 26.64], [-1.56, 4.43, 26.28]], "relaxed_positions_A": [[-5.92, 5.92, 6.97], [-4.44, 7.4, 6.95], [-4.44, 7.4, 9.06], [-5.92, 5.92, 9.07], [-2.96, 8.88, 11.15], [-4.44, 7.4, 11.17], [-4.44, 7.4, 13.25], [-5.92, 8.88, 13.25], [-5.92, 5.92, 15.34], [-4.44, 7.4, 15.34], [-4.44, 7.4, 17.44], [-2.96, 5.92, 17.44], [-5.92, 5.92, 19.53], [-4.44, 7.39, 19.53], [-4.44, 7.4, 21.62], [-5.92, 5.92, 21.6], [-5.92, 5.89, 23.66], [-4.45, 7.4, 23.75], [-5.92, 8.88, 6.97], [-4.44, 10.36, 6.95], [-4.44, 10.36, 9.06], [-5.92, 8.88, 9.07], [-5.92, 5.92, 11.15], [-4.44, 10.36, 11.17], [-4.44, 10.36, 13.25], [-5.92, 11.84, 13.25], [-5.92, 8.88, 15.34], [-4.44, 10.36, 15.34], [-4.44, 10.36, 17.44], [-2.96, 8.88, 17.44], [-5.92, 8.88, 19.53], [-4.44, 10.36, 19.53], [-4.44, 10.35, 21.62], [-5.92, 8.87, 21.62], [-5.9, 8.89, 23.71], [-4.43, 10.35, 23.69], [-2.96, 2.96, 6.97], [-1.48, 4.44, 6.95], [-1.48, 4.44, 9.06], [-2.96, 2.96, 9.07], [-0.0, 5.92, 11.15], [-1.48, 4.44, 11.17], [-1.48, 4.44, 13.25], [-2.96, 5.92, 13.25], [-2.96, 2.96, 15.34], [-1.48, 4.44, 15.34], [-1.48, 4.44, 17.44], [0.0, 2.96, 17.44], [-2.96, 2.95, 19.54], [-1.48, 4.44, 19.53], [-1.47, 4.43, 21.61], [-2.94, 2.97, 21.65], [-3.02, 2.92, 23.75], [-1.51, 4.42, 24.07], [-2.96, 5.92, 6.97], [-1.48, 7.4, 6.95], [-1.48, 7.4, 9.06], [-2.96, 5.92, 9.07], [-2.96, 2.96, 11.15], [-1.48, 7.4, 11.17], [-1.48, 7.4, 13.25], [-2.96, 8.88, 13.25], [-2.96, 5.92, 15.34], [-1.48, 7.4, 15.34], [-1.48, 7.4, 17.44], [0.0, 5.92, 17.44], [-2.96, 5.92, 19.53], [-1.47, 7.39, 19.54], [-1.48, 7.39, 21.65], [-2.94, 5.9, 21.64], [-3.02, 5.94, 23.73], [-1.51, 7.39, 23.74], [-2.96, 8.88, 6.97], [-4.44, 4.44, 6.95], [-4.44, 4.44, 9.06], [-2.96, 8.88, 9.07], [-2.96, 5.92, 11.15], [-4.44, 4.44, 11.17], [-4.44, 4.44, 13.25], [-5.92, 5.92, 13.25], [-2.96, 8.88, 15.34], [-4.44, 4.44, 15.34], [-4.44, 4.44, 17.44], [-2.96, 2.96, 17.44], [-2.96, 8.87, 19.53], [-4.43, 4.43, 19.53], [-4.44, 4.43, 21.62], [-2.96, 8.86, 21.61], [-2.96, 8.89, 23.72], [-4.44, 4.44, 23.67], [2.96, 5.92, 6.97], [-7.4, 7.4, 6.95], [-7.4, 7.4, 9.06], [2.96, 5.92, 9.07], [-5.92, 8.88, 11.15], [-7.4, 7.4, 11.17], [-7.4, 7.4, 13.25], [0.0, 2.96, 13.25], [0.0, 0.0, 15.34], [-7.4, 7.4, 15.34], [-7.4, 7.4, 17.44], [-5.92, 5.92, 17.44], [2.95, 5.92, 19.54], [-7.4, 7.4, 19.53], [-7.4, 7.4, 21.64], [-0.0, 0.0, 21.63], [-5.9, 11.82, 23.75], [-7.37, 7.37, 23.75], [-0.0, 2.96, 6.97], [1.48, 4.44, 6.95], [1.48, 4.44, 9.06], [-0.0, 2.96, 9.07], [2.96, 5.92, 11.15], [1.48, 4.44, 11.17], [1.48, 4.44, 13.25], [0.0, 5.92, 13.25], [0.0, 2.96, 15.34], [1.48, 4.44, 15.34], [1.48, 4.44, 17.44], [-5.92, 8.88, 17.44], [0.0, 2.96, 19.54], [1.47, 4.44, 19.54], [1.47, 4.44, 21.66], [-0.01, 2.98, 21.66], [0.05, 2.9, 23.8], [1.48, 4.43, 23.76], [-0.0, 5.92, 6.97], [-1.48, 1.48, 6.95], [-1.48, 1.48, 9.06], [-0.0, 5.92, 9.07], [-0.0, 2.96, 11.15], [-1.48, 1.48, 11.17], [-1.48, 1.48, 13.25], [-2.96, 2.96, 13.25], [0.0, 5.92, 15.34], [-1.48, 1.48, 15.34], [-1.48, 1.48, 17.44], [2.96, 5.92, 17.44], [0.0, 5.92, 19.54], [-1.48, 1.48, 19.54], [-1.47, 1.48, 21.66], [-0.02, 5.9, 21.68], [0.06, 5.96, 23.83], [-1.46, 1.5, 23.72], [-5.15, 7.49, 46.86], [-0.61, 4.01, 46.08], [-2.29, 2.14, 46.64], [-3.36, 9.99, 46.2], [1.84, 4.05, 46.32], [-2.3, 5.92, 45.56], [-8.3, 6.48, 45.45], [-3.85, 3.82, 45.42], [0.59, 6.52, 43.75], [-3.84, 9.29, 43.72], [-5.35, 7.17, 43.51], [-0.43, 3.19, 43.06], [-4.34, 3.15, 42.9], [-5.36, 10.98, 42.42], [-2.42, 5.89, 42.2], [-6.86, 8.86, 42.19], [-5.43, 5.43, 40.59], [-1.0, 2.47, 40.6], [0.44, 6.27, 40.36], [-3.51, 8.16, 39.86], [-7.41, 8.16, 39.72], [-2.5, 4.13, 39.23], [-5.49, 10.88, 38.99], [-1.05, 7.93, 38.99], [0.38, 4.5, 37.39], [-4.07, 7.46, 37.39], [-5.59, 5.34, 37.15], [-0.67, 1.31, 36.66], [-1.61, 7.23, 36.52], [-5.56, 9.12, 36.03], [-2.64, 4.04, 35.79], [-7.08, 7.0, 35.79], [-2.69, 9.49, 34.19], [1.74, 6.53, 34.19], [0.22, 4.42, 33.95], [-3.73, 6.3, 33.46], [-7.63, 6.3, 33.32], [-2.71, 2.27, 32.83], [-5.71, 9.03, 32.59], [-1.27, 6.07, 32.59], [0.09, 2.61, 31.0], [-4.26, 5.58, 30.99], [-2.79, 9.35, 30.75], [2.03, 5.34, 30.27], [-1.81, 5.46, 30.11], [-5.87, 7.23, 29.72], [-2.78, 2.41, 29.29], [-7.35, 5.05, 29.48], [-2.87, 7.64, 27.82], [1.54, 4.72, 27.76], [0.08, 2.61, 27.2], [-3.94, 4.45, 27.03], [-4.86, 10.36, 26.97], [0.02, 6.49, 26.61], [-6.0, 7.03, 26.61], [-1.55, 4.43, 26.29]], "largest_force_eV_per_A": 0.04}, "notes_on_the_results": {"warnings": ["The comparison with measurements had no search of the whole zone, and took every spin–orbit shift from r²SCAN, so it doesn't test how the edges of TlInSe₂ are found here."]}, "run_times": ["structure search with the learned potential PET-MAD and D3 (200 atoms): 300 s on 16 vCPUs (AMD EPYC).", "r²SCAN+rVV10 potentials and edges of a bulk crystal in our DFT code, 2 runs (2 to 8 atoms): 6 s each on 16 vCPUs (AMD EPYC, Intel Xeon).", "HSE06 band edges of a bulk crystal in our DFT code, 2 runs (2 to 8 atoms): 4 to 34 s each on 16 vCPUs (AMD EPYC, Intel Xeon).", "r²SCAN+rVV10 relaxation of a slab in our DFT code, 3 runs (56 to 200 atoms): 69 to 1,397 s each on 16 vCPUs (AMD EPYC, Intel Xeon).", "r²SCAN+rVV10 single point of a slab in our DFT code, 3 runs (56 to 200 atoms): 31 to 521 s each on 16 vCPUs (AMD EPYC).", "HSE06 band edges of MgO, at listed points and over the zone, in our DFT code (2 atoms): 10 s on 16 vCPUs (Intel Xeon).", "HSE06 band edges of TlInSe₂, at listed points and over the zone, in our DFT code (8 atoms): 14 s on 16 vCPUs (AMD EPYC).", "HSE06 band edges of TlInSe₂ over the zone, without and with spin–orbit coupling, each started from r²SCAN, in our DFT code (8 atoms): 82 s on 16 vCPUs (Intel Xeon)."]}